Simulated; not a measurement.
{"material": "amorphous As₅₀Ga₇S₄₃", "family": "chalcogenide glasses", "design": {"Ge": 0, "As": 50, "Sb": 0, "Si": 0, "Ga": 7, "chalcogens": {"S": 100}}, "nominal_atomic_percent": {"As": 50, "Ga": 7, "S": 43.0}, "method": "One small cell of this glass, which a learned potential quenched from the melt. r²SCAN-D3 in the DFT code relaxed the atoms without spin, in a cell whose volume the potential had set, and HSE06 was run on the result. A gap lies between a cell's highest filled and lowest empty levels at Γ. The gap without tail states leaves about four orbitals per hundred atoms out of each band. The formation energy is from the elements' crystals, with no correction. The quench is many orders of magnitude faster than any real melt's, and the glass has no hydrogen or pores, so a deposited film may be denser or lighter. This composition may crystallise or unmix when it is really melted. In tests r²SCAN-D3 lowered the potential's resting cells by 20 to 75 meV/atom, so the potential's structures are approximate.", "check_against_measurements": "None of these values has been checked against measurements.", "atoms_in_the_cell": {"As": 39, "Ga": 5, "S": 34}, "shows_crystalline_order": false, "formation_energy_ev_per_atom": -0.096, "r2scan_gap_ev": 0.761, "r2scan_gap_without_tail_states_ev": 1.478, "hse06_gap_ev": 1.137, "hse06_gap_without_tail_states_ev": 1.9, "relaxation": {"converged": true, "steps": 18, "energy_change_ev": -1.835, "largest_force_left_ev_per_angstrom": 0.075}, "structure_from_the_learned_potential": {"cubic_cell_side_angstrom": 12.691, "positions_angstrom": {"As": [[10.576, 9.466, 2.493], [2.237, 3.199, 1.124], [12.541, 1.936, 3.467], [9.877, 10.645, 11.613], [3.224, 1.773, 4.436], [11.79, 5.504, 12.157], [2.666, 9.259, 9.105], [12.516, 3.346, 0.437], [9.317, 4.977, 12.3], [0.001, 9.719, 3.869], [7.141, 8.975, 2.858], [4.297, 12.368, 9.938], [5.011, 4.424, 3.838], [6.872, 6.794, 1.516], [9.613, 11.295, 8.436], [6.576, 1.665, 8.769], [12.646, 2.266, 10.904], [1.675, 3.57, 3.526], [3.587, 5.27, 0.651], [10.358, 8.839, 8.615], [7.885, 12.115, 1.359], [11.389, 11.905, 10.071], [6.07, 0.889, 6.442], [8.01, 8.228, 7.91], [6.266, 12.582, 3.164], [12.254, 4.534, 9.898], [3.553, 0.517, 6.974], [1.486, 0.081, 3.895], [11.914, 10.336, 0.604], [9.983, 11.841, 2.92], [7.287, 5.262, 3.369], [10.189, 5.37, 6.974], [3.625, 7.137, 5.629], [1.043, 0.815, 8.082], [5.29, 6.283, 9.049], [8.579, 3.498, 6.312], [4.433, 3.003, 8.887], [4.239, 1.122, 2.203], [6.853, 0.997, 11.989]], "Ga": [[11.92, 1.833, 5.837], [0.164, 7.057, 5.449], [5.092, 10.264, 5.617], [2.055, 6.769, 10.804], [7.533, 3.208, 2.028]], "S": [[10.619, 1.304, 10.563], [0.89, 7.729, 3.366], [0.636, 2.889, 7.285], [7.836, 3.518, 8.455], [12.548, 12.393, 6.552], [5.047, 9.577, 3.395], [1.913, 6.719, 0.366], [11.865, 9.096, 5.867], [4.961, 8.392, 6.954], [9.065, 6.8, 0.983], [8.035, 11.159, 10.0], [3.313, 1.701, 10.341], [11.454, 12.438, 1.283], [0.771, 8.385, 9.878], [5.11, 12.298, 12.099], [9.747, 1.607, 6.452], [1.867, 6.639, 6.914], [10.165, 8.533, 10.84], [1.784, 4.754, 9.836], [3.074, 11.225, 6.096], [6.012, 2.811, 0.359], [4.766, 5.174, 5.945], [9.578, 3.279, 1.049], [7.354, 6.947, 9.675], [2.589, 12.27, 1.967], [7.582, 1.632, 3.695], [2.51, 11.08, 10.457], [8.543, 6.783, 6.246], [5.158, 4.509, 10.45], [7.293, 10.012, 0.82], [3.897, 6.07, 2.763], [11.409, 5.303, 5.105], [4.172, 7.839, 10.444], [6.847, 11.494, 6.498]]}}, "structure_relaxed_by_dft": {"cubic_cell_side_angstrom": 12.691, "positions_angstrom": {"As": [[10.331, 9.609, 2.868], [1.963, 3.165, 1.225], [12.37, 1.679, 3.551], [10.229, 10.268, 11.355], [3.313, 1.768, 4.187], [11.708, 5.205, 12.288], [2.81, 9.345, 8.977], [12.368, 2.952, 0.388], [9.236, 4.784, 12.33], [12.537, 10.166, 4.122], [7.185, 8.875, 2.891], [4.526, 12.448, 10.01], [4.773, 4.513, 3.507], [6.874, 6.812, 1.392], [9.841, 10.959, 8.371], [6.804, 1.75, 8.742], [0.044, 2.152, 10.609], [1.412, 3.399, 3.641], [3.161, 5.316, 0.598], [10.345, 8.489, 8.458], [7.722, 12.073, 1.624], [11.766, 11.681, 9.806], [6.353, 0.713, 6.406], [7.925, 8.235, 7.9], [6.061, 12.603, 3.349], [12.143, 4.493, 9.92], [3.821, 0.705, 6.516], [1.493, 12.659, 4.036], [11.545, 10.102, 0.817], [9.888, 12.078, 2.951], [7.094, 5.283, 3.269], [10.156, 5.571, 6.844], [3.559, 7.063, 5.498], [1.393, 1.725, 8.137], [5.337, 6.233, 8.98], [8.73, 3.558, 6.132], [4.607, 3.001, 9.034], [3.983, 0.703, 1.951], [7.126, 0.882, 12.146]], "Ga": [[11.901, 1.81, 5.968], [0.203, 7.467, 5.533], [5.201, 10.144, 5.613], [1.893, 6.908, 10.776], [7.446, 3.235, 1.961]], "S": [[10.811, 0.979, 10.343], [1.055, 8.387, 3.586], [0.547, 3.403, 6.983], [7.564, 3.796, 8.1], [0.163, 0.085, 7.256], [5.085, 9.568, 3.382], [1.676, 6.951, 0.316], [11.963, 9.502, 6.167], [5.1, 8.169, 6.745], [9.136, 6.611, 1.04], [8.415, 11.011, 10.131], [3.622, 1.723, 10.631], [11.361, 12.298, 1.236], [0.846, 8.708, 9.867], [5.475, 11.986, 12.018], [9.815, 1.713, 6.78], [1.884, 6.92, 6.98], [10.332, 8.161, 10.704], [1.702, 4.798, 9.996], [3.266, 11.307, 6.143], [5.957, 2.528, 0.378], [4.338, 4.916, 5.699], [9.502, 3.041, 1.058], [7.333, 6.962, 9.697], [2.316, 11.836, 2.107], [7.218, 1.801, 3.707], [2.74, 11.147, 10.433], [8.311, 6.788, 6.219], [5.319, 4.563, 10.518], [7.456, 9.993, 0.896], [3.619, 6.229, 2.604], [11.415, 5.8, 4.993], [4.037, 7.771, 10.314], [6.796, 11.265, 6.814]]}}, "run_times": ["a learned potential's quench at 0.5 K/ps in LAMMPS, 4 melts to a run, 4 runs (400 atoms): 8,816 to 9,483 s each on 4 vCPUs (AMD EPYC).", "a learned potential's quench of 6 small cells in LAMMPS (80 atoms): 306 s on 4 vCPUs (AMD EPYC).", "r²SCAN-D3 relaxation, 6 runs (78 to 80 atoms): 108 to 308 s each on 16 vCPUs (AMD EPYC, Intel Xeon).", "r²SCAN-D3 single point, 6 runs (78 to 80 atoms): 7 to 16 s each on 16 vCPUs (AMD EPYC, Intel Xeon).", "HSE06 single point, 6 runs (78 to 80 atoms): 20 to 50 s each on 16 vCPUs (AMD EPYC, Intel Xeon)."]}